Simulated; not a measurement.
{"formula": "Rb3VO3Se", "space_group": "P2_1/m", "property": "effective masses", "method": {"name": "r²SCAN without spin–orbit coupling or phonons, as the bare bands' conductivity masses, averaged over each edge's carriers at 300 K", "program": "The DFT code and BoltzTraP2 26.3.1"}, "notes": ["A carrier's mass is the harmonic mean over directions.", "The distance to the next band is the least at one k-point, among the states within 0.1 eV of the edge.", "A density-of-states mass gives the effective density of states at 300 K, and can lie under the conductivity mass where a band isn't parabolic.", "Values are capped at 50 mₑ. A heavier mass is only rough, and the interpolation's noise can make it far too light.", "Coordinates of k are in the reciprocal axes of the conventional cell.", "The remaining notes are on the crystal's structure and ground state.", "In a chromate or an alkali metal's vanadate, the gap in r²SCAN can be too wide, as four were by 15 to 23% in our tests."], "caution": "Some of these results are doubtful; see the notes after them.", "values": {"electron_mass_mₑ": 5.4, "electron_masses_by_direction_mₑ": {"along b": 4.2, "at 18° from [10−1]": 5.3, "along [101]": 8.2}, "electron_density_of_states_mass_mₑ": 6.4, "effective_density_of_conduction_states_at_300_K_per_cm3": 4.1e+20, "conduction_bottom_at": "Γ", "distance_to_the_next_conduction_band_eV": 0.0, "hole_mass_mₑ": 12, "hole_masses_by_direction_mₑ": {"along b": 4.6, "at 20° from [10−1]": "over 50", "at 2° from [101]": "over 50"}, "hole_density_of_states_mass_mₑ": 10, "effective_density_of_valence_states_at_300_K_per_cm3": 8.2e+20, "valence_top_at": "zone-boundary point k = (0, 0, 0.5)", "distance_to_the_next_valence_band_eV": 0.0}, "structure": {"cell": {"a": 6.908, "b": 6.125, "c": 9.35, "beta": 102.79}, "sites": [["Rb", "2e", 0.175, 0.25, 0.0332], ["Rb", "2e", 0.2557, 0.25, 0.4997], ["Rb", "2e", 0.7182, 0.25, 0.2326], ["V", "2e", 0.8118, 0.25, 0.7054], ["O", "2e", 0.6971, 0.25, 0.5262], ["O", "4f", 0.0473, 0.5243, 0.2515], ["Se", "2e", 0.5693, 0.25, 0.8509]], "relaxed_in": "r²SCAN", "starting_structure": "a guess, made by putting other elements into another crystal's structure, and relaxing or resizing it with learned potentials"}, "ground_state": {"method": "r²SCAN", "program": "dft", "energy_above_hull_meV_per_atom": 0, "magnetic_order": "none"}, "notes_on_the_results": {"notes": ["Holes, whose edge lies at the zone-boundary point k = (0, 0, 0.5): 4.56 mₑ along b, 71 at 20° from [10−1] and over 110 at 2° from [101], with a harmonic mean of 12.4. Their density-of-states mass, with all bands and valleys, is 10.2 mₑ. At the edge's own wavevector, the next band lies 0.30 eV lower. Among the states within 0.1 eV of the edge, that vertical distance falls to zero."], "on_the_method": {"known_error": "We have no test on bands as narrow as its electrons' and holes', whose masses depend strongly on the functional, and whose real carriers often hop as small polarons."}}, "run_times": {"this_property": ["r²SCAN single point with band energies, 4 runs (16 atoms, 24 k-points): from 28 s (bands at 48 k-points) to 36 s (bands at 320 k-points) on 16 vCPUs (Intel Xeon), summing to 2.0 min.", "BoltzTraP2, band interpolation and Boltzmann transport (16 atoms, 8 bands, 293 irreducible k-points): 4 s on 4 vCPUs (AMD EPYC).", "Together these used 33 vCPU-minutes."]}}